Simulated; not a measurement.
{"film": "amorphous InGaZnO₄ (cooled at 270 K/ps)", "defect": "an oxygen vacancy", "series": "Oxygen vacancies in amorphous InGaZnO₄ (cooled at 270 K/ps), from site to site", "method": "Plane-wave PAW DFT in our DFT code, at the one k-point (¼, ¼, ¼) and at the film's own fixed lattice. r²SCAN found the structures, with the middle of a smooth cutoff at 330 eV in the searches and then at 540 eV. HSE06, DD-PBE0 and HISS are single points at those structures, at 510 eV. DD-PBE0 has 1/ε∞ = 0.279 of exact exchange, by the film's calculated ε∞, and HISS is a double range-separated hybrid. An even number of electrons was relaxed without spin, and then tested for a lower magnetic state in r²SCAN, but in the hybrids only at saddles with a narrow gap. \"HSE06, relaxed\" is no single point, but has each structure converged again in HSE06. At each charge DFT relaxed starting structures about the site, and for a full shell that stayed there a learned potential proposed more. The lowest form at the site was taken, which needn't be the lowest in the cell. Where hops were searched, it then settled, step by step, into any lower minimum that it reaches with its electrons kept, either over less than 0.2 eV or, if that minimum is no hop away, by a way no higher than its lowest hop. Values are for the settled form unless they say otherwise. A vacancy lies at that O site of the perfect film which is left over when all O are matched to those by the least movement, so it can move while trapped electrons stay on some of the same metals. An ionised one often settles at another site, and its main level then includes that move. Annealing, which wasn't done, would let an ionised one find lower sites and the glass close up further about it, and so raise its levels. A hop moves an O or H by over 1.5 Å to another site, or changes what an H is bonded to. It keeps any trapped electrons at every minimum and saddle on its way, and in r²SCAN has a barrier back of at least 0.15 eV. Its barrier is r²SCAN's highest saddle over the start, with no zero-point energy or correction for images. Where it has several, those within 0.1 eV of that one were tested too, and some lower ones, as where its prefactor is large. Its rate adds the waiting time over any of them that lengthens the wait by a quarter or more in some method. An untested one may still be the slowest. A rate is along that one way, and counts no time in any minimum but the start. A hop's end may fall further. A single hop may be undone, so these aren't the activation energies of diffusion. Climbing-image nudged elastic bands (NEBs) ran towards the likeliest neighbouring minima. A saddle was sought at each hump, and any that converged was relaxed down both sides, until saddles, or NEBs with no hump, joined the two ends, or a few rounds had run. The lowest hops found are given, with each sort of end in turn. Rates are from harmonic transition-state theory with quantum modes and no thermal expansion, times Skodje and Truhlar's tunnelling factor for a parabolic barrier. A prefactor is one saddle's rate divided by exp(−barrier/kT), so it includes the zero-point energy, which the barrier leaves out. Every method's rate has r²SCAN's prefactor, in which any other mode within 15 cm⁻¹ of zero counts as 15. The modes are the whole cell's, at the lower cutoff. Structures and charges are r²SCAN's. In, Ga and Zn count as bonded to O within 2.65, 2.35 and 2.5 Å, and to H within 2.45, 2.2 and 2.25. A bond to O is broken or made if it passes that by 0.15 Å on both sides. Coordinates are in Å from the O, the vacant site, the H or the middle of two H.", "film's_making": "The film is modelled by 8 cubic, periodic and stoichiometric cells of 168 atoms, with no surface and no hydrogen of their own. A learned potential cooled each from a melt, at 270 K/ps from 1,900 to 700 K, at no pressure. r²SCAN relaxed the cells to zero pressure, though a cube keeps a shear stress of about 1 GPa, and aged them: it put a vacancy (neutral, and +2) or a proton at each O, or a hydride beside each metal atom, relaxed, undid that and relaxed again, and kept any form that was over 0.04 eV lower with no O–O or metal–metal bond. A wider search can still find lower ones. A sputtered or ALD film isn't made so, and its structure may differ.", "known_errors": "At 34 sites r²SCAN's search was repeated with twice the effort and another seed. Of their 50 lowest barriers, 37 stayed within 0.05 eV. The rest moved by a median of 24%, and three several-fold, mostly as the defect began in another form. At the full cutoff and with opposite finite differences, 12 hops' r²SCAN prefactors moved by 0.08 of a decade (root mean square; 20%), but the harmonic approximation itself wasn't tested. Converged again in cells eight times as large, in r²SCAN at the lower cutoff, 61 barriers moved by 0.10 eV (root mean square; 12% of their mean), and most where the defect rearranges the film widely. Nine more had saddles whose filled level lay over r²SCAN's conduction edge or within 0.3 eV of it, and at least four of those ionised. Even with their electrons kept at the defect, the nine fell by 25% on average (17% in HSE06 at those structures), and two by over 75%. At the same structures, 31 r²SCAN barriers differed in VASP by 0.05 eV (root mean square; 6%). Against the RPA at the same structures, 36 barriers of defects with H were on average 12% lower in r²SCAN, and 7 to 8% in HSE06 and DD-PBE0, while HISS's scattered by 12%. For 24 of bare vacancies, the root mean square difference was 5% in HSE06 and DD-PBE0, 10% in r²SCAN and 14% in HISS. ", "lab_check": "We found no measured barrier or rate that is known to be this defect's, so these values are unchecked. Models of films' anneals and transistors' drift that were built on like calculations have missed their tests against measurements.", "cell": {"atoms": "In24 Ga24 Zn24 O96", "side_Å": 12.87, "film's_density_g/cm³": 5.75}, "site": "cell 4, site 121 (InGaZn), an O that was chosen at random, apart from its cell's others, but its defect then led to a lower form of the cell, in which it needn't be a typical one", "charges": [{"charge": "+2", "start": {"vacant_O_site_in_the_perfect_film": {"its_metals_(and_how_many_O_each_has)": "Ga at 1.87 Å (5 O), Zn at 1.93 Å (4 O), In at 2.09 Å (6 O)", "Bader_charge_e": -1.33, "electron's_potential_energy_over_the_mean_at_O_eV": 0.76}}, "search": "12 relaxations at neighbouring places, 17 NEBs and 17 saddles", "hops": [{"hop": "the vacancy moves", "saddles_on_the_way": 1, "film's_change": {"furthest_move": "O by 1.96 Å", "move_over_0.5_Å": "2 O and 1 Zn", "bonds_broken": "4 In–O", "bonds_made": "1 In–O and 1 Zn–O"}, "saddle": {"its_unstable_mode_moves_most": "O", "moving_O's_metals": "Ga at 1.77 Å (4 O), In at 2.03 Å (5 O)", "atoms_within_3.5_Å_of_the_moving_O_xyz": "O 0.00 0.00 0.00; Ga -1.49 -0.42 0.86; In 0.53 1.19 -1.55; O 1.51 -0.60 -2.05; In 0.03 -2.01 -1.89; O -0.88 -1.53 2.19; O -1.51 2.05 -1.56; O -2.71 -1.42 -0.19; Zn 0.43 2.20 2.16; Zn 0.57 -2.70 1.49; O -2.73 0.86 1.28; O -0.24 -3.23 -0.21; O 2.22 -1.85 1.67", "imaginary_wavenumber_cm⁻¹": 150}, "end": {"metals_about_the_emptied_site": "In3Ga"}, "end_over_the_start_eV": {"r²SCAN": -0.2, "HSE06": -0.31, "DD-PBE0": -0.31, "HISS": -0.36, "HSE06, relaxed": -0.32}, "barrier_eV": {"r²SCAN": 0.58, "HSE06": 0.55, "DD-PBE0": 0.57, "HISS": 0.61, "HSE06, relaxed": 0.54}, "barrier's_range_across_methods": {"eV": 0.07, "percent_of_their_mean": 12}, "zero-point_change_eV": -0.02, "rates": {"100 °C": {"prefactor_THz": 14.0, "log10_of_the_rate_per_second": {"r²SCAN": 5.3, "HSE06": 5.7, "DD-PBE0": 5.5, "HISS": 5.0, "HSE06, relaxed": 5.9}, "range_in_decades": 0.9}, "250 °C": {"prefactor_THz": 14.0, "log10_of_the_rate_per_second": {"r²SCAN": 7.6, "HSE06": 7.8, "DD-PBE0": 7.7, "HISS": 7.3, "HSE06, relaxed": 7.9}, "range_in_decades": 0.6}, "400 °C": {"prefactor_THz": 14.0, "log10_of_the_rate_per_second": {"r²SCAN": 8.8, "HSE06": 9.0, "DD-PBE0": 8.9, "HISS": 8.6, "HSE06, relaxed": 9.1}, "range_in_decades": 0.5}}}, {"hop": "the vacancy moves", "saddles_on_the_way": 2, "film's_change": {"furthest_move": "O by 3.19 Å", "move_over_0.5_Å": "6 O, 1 Ga, 2 In and 2 Zn", "bonds_broken": "4 In–O, 1 Ga–O and 1 Zn–O", "bonds_made": "2 In–O, 1 Ga–O and 1 Zn–O"}, "saddle": {"its_unstable_mode_moves_most": "O", "moving_O's_metals": "Ga at 1.80 Å (4 O), Zn at 1.92 Å (3 O), In at 2.41 Å (6 O)", "atoms_within_3.5_Å_of_the_moving_O_xyz": "O 0.00 0.00 0.00; Ga 0.96 -1.47 0.40; Zn 0.91 1.69 -0.14; In -2.05 1.07 0.67; Ga -1.42 -1.60 -1.18; O -0.83 2.34 -0.49; O -0.49 -2.59 0.03; O -2.61 -0.26 -0.80; O 2.22 -1.11 1.66; O 2.53 1.95 0.71; O -0.80 -1.31 -2.90; O 2.10 -2.57 -0.63", "imaginary_wavenumber_cm⁻¹": 101}, "end": {"metals_about_the_emptied_site": "InGaZn2"}, "end_over_the_start_eV": {"r²SCAN": -0.85, "HSE06": -0.94, "DD-PBE0": -0.96, "HISS": -1.11, "HSE06, relaxed": -0.94}, "barrier_eV": {"r²SCAN": 0.66, "HSE06": 0.69, "DD-PBE0": 0.71, "HISS": 0.79, "HSE06, relaxed": 0.7}, "barrier's_range_across_methods": {"eV": 0.12, "percent_of_their_mean": 17}, "zero-point_change_eV": -0.05, "rates": {"100 °C": {"prefactor_THz": 85.0, "log10_of_the_rate_per_second": {"r²SCAN": 5.0, "HSE06": 4.7, "DD-PBE0": 4.3, "HISS": 3.3, "HSE06, relaxed": 4.5}, "range_in_decades": 1.7}, "250 °C": {"prefactor_THz": 75.0, "log10_of_the_rate_per_second": {"r²SCAN": 7.5, "HSE06": 7.3, "DD-PBE0": 7.0, "HISS": 6.3, "HSE06, relaxed": 7.1}, "range_in_decades": 1.2}, "400 °C": {"prefactor_THz": 71.0, "log10_of_the_rate_per_second": {"r²SCAN": 8.9, "HSE06": 8.7, "DD-PBE0": 8.5, "HISS": 8.0, "HSE06, relaxed": 8.6}, "range_in_decades": 0.9}}}, {"hop": "the vacancy moves", "saddles_on_the_way": 3, "at_the_highest": "a rearrangement on the way", "film's_change": {"furthest_move": "O by 2.25 Å", "move_over_0.5_Å": "12 O, 3 Ga, 2 In and 2 Zn", "bonds_broken": "3 In–O, 2 Ga–O and 3 Zn–O", "bonds_made": "2 In–O, 2 Ga–O and 1 Zn–O"}, "saddle": {"its_unstable_mode_moves_most": "Ga", "moving_O's_metals": "Zn at 1.97 Å (4 O), In at 2.12 Å (4 O), In at 2.12 Å (5 O), In at 2.63 Å (5 O)", "atoms_within_3.5_Å_of_the_moving_O_xyz": "O 0.00 0.00 0.00; Zn 1.69 0.67 -0.75; In -1.56 -1.36 -0.46; In -0.46 1.93 0.75; In 0.64 -1.93 1.68; O 1.69 1.97 1.00; O -0.36 -2.86 0.20; O -0.95 -0.77 2.71; O -2.57 1.62 0.79; O 1.82 -0.50 2.76; O 1.70 2.36 -1.69; O -0.80 1.64 -2.83; O -1.85 -1.36 -2.46; Zn 0.36 0.58 3.34; O 2.81 -0.36 -1.91", "imaginary_wavenumber_cm⁻¹": 139}, "end": {"metals_about_the_emptied_site": "Ga2Zn2"}, "end_over_the_start_eV": {"r²SCAN": 0.43, "HSE06": 0.52, "DD-PBE0": 0.57, "HISS": 0.65, "HSE06, relaxed": 0.53}, "barrier_eV": {"r²SCAN": 0.92, "HSE06": 1.04, "DD-PBE0": 1.11, "HISS": 1.29}, "barrier's_range_across_methods": {"eV": 0.37, "percent_of_their_mean": 34}, "zero-point_change_eV": -0.08, "rates": {"100 °C": {"prefactor_THz": 990.0, "log10_of_the_rate_per_second": {"r²SCAN": 2.5, "HSE06": 0.9, "DD-PBE0": 0.0, "HISS": -2.4}, "range_in_decades": 5.0}, "250 °C": {"prefactor_THz": 750.0, "log10_of_the_rate_per_second": {"r²SCAN": 6.0, "HSE06": 4.9, "DD-PBE0": 4.2, "HISS": 2.5}, "range_in_decades": 3.5}, "400 °C": {"prefactor_THz": 660.0, "log10_of_the_rate_per_second": {"r²SCAN": 7.9, "HSE06": 7.0, "DD-PBE0": 6.5, "HISS": 5.2}, "range_in_decades": 2.7}}, "notes": ["At the saddle, relaxing in HSE06 led to another structure, with a move of 0.7 Å, so that has no value."]}]}, {"charge": "0", "start": {"vacant_O_site_in_the_perfect_film": {"its_metals_(and_how_many_O_each_has)": "Ga at 1.87 Å (5 O), Zn at 1.93 Å (4 O), In at 2.09 Å (6 O)", "Bader_charge_e": -1.33, "electron's_potential_energy_over_the_mean_at_O_eV": 0.76}, "trapped_electrons": {"of_the_highest_filled_level": "Zn with 2 O has 19% (and gains 0.48 e), Ga with 3 O has 16% (and gains 0.60 e)", "closest_of_those_metals": "Zn–Ga at 2.45 Å, against 4.05 in the perfect film"}}, "search": "13 relaxations at neighbouring places, 14 NEBs and 14 saddles", "ionising": "It can give electrons to the conduction band. In r²SCAN the lowest such way found has its top 0.56 eV over the start. That is only an upper bound, and has no rate, since the band lies well over its true edge at this k-point. That way is lower than any hop that was found at this charge, so in r²SCAN it would probably ionise first.", "hops": [{"hop": "the vacancy moves", "saddles_on_the_way": 3, "film's_change": {"furthest_move": "O by 3.17 Å", "move_over_0.5_Å": "7 O, 2 Ga, 2 Zn and 2 In", "bonds_broken": "6 In–O, 3 Ga–O and 1 Zn–O", "bonds_made": "2 In–O, 4 Ga–O and 3 Zn–O"}, "saddle": {"its_unstable_mode_moves_most": "O", "moving_O's_metals": "Ga at 2.03 Å (5 O), In at 2.12 Å (5 O), Ga at 2.20 Å (4 O), In at 2.59 Å (5 O)", "atoms_within_3.5_Å_of_the_moving_O_xyz": "O 0.00 0.00 0.00; Ga 1.56 -0.85 0.98; In -1.15 1.62 -0.74; Ga 1.20 -0.35 -1.81; O 2.42 0.22 -0.35; In -1.35 -1.61 -1.52; O -2.58 0.02 -0.53; O 0.31 -1.48 2.29; O 1.91 -2.57 0.12; O 0.34 3.08 -0.89; Zn 2.24 2.39 -0.38; Ga -1.02 -0.32 3.25; Zn -1.02 -2.79 1.77; Ga -3.25 -0.46 1.12", "imaginary_wavenumber_cm⁻¹": 213}, "end": {"trapped_electrons": {"in_a_bond_whose_level_is_mixed_with_r²SCAN's_highest_valence_state,_or_lies_under_it": "In with 4 O (and gains 0.47 e), Ga with 3 O (and gains 0.76 e)", "closest_of_those_metals": "In–Ga at 2.74 Å, against 3.61 in the perfect film"}, "metals_about_the_emptied_site": "In2Ga"}, "end_over_the_start_eV": {"r²SCAN": 0.16, "HSE06": 0.15, "DD-PBE0": 0.18, "HISS": 0.32, "HSE06, relaxed": 0.16}, "barrier_eV": {"r²SCAN": 2.77, "HSE06": 3.0, "DD-PBE0": 3.15, "HISS": 3.69, "HSE06, relaxed": 3.02}, "barrier's_range_across_methods": {"eV": 0.92, "percent_of_their_mean": 29}, "zero-point_change_eV": -0.12, "rates": {"100 °C": {"prefactor_THz": 2400.0, "log10_of_the_rate_per_second": {"HSE06": -25.1, "DD-PBE0": -27.1, "HISS": -34.4, "HSE06, relaxed": -25.4}, "range_in_decades": 9.3}, "250 °C": {"prefactor_THz": 1500.0, "log10_of_the_rate_per_second": {"HSE06": -13.7, "DD-PBE0": -15.1, "HISS": -20.3, "HSE06, relaxed": -13.9}, "range_in_decades": 6.6}, "400 °C": {"prefactor_THz": 1200.0, "log10_of_the_rate_per_second": {"HSE06": -7.4, "DD-PBE0": -8.5, "HISS": -12.5, "HSE06, relaxed": -7.5}, "range_in_decades": 5.2}}, "notes": ["At the saddle, in r²SCAN, the highest filled level lies over the conduction edge or within 0.3 eV of it, so in a larger cell the band may take its electrons.", "Its prefactor is unusually large, as the modes are much softer at the saddle. The harmonic rate may be too high, or another of its saddles may limit it."]}]}], "note_on_the_runs": "A run of rough relaxations has up to four, with the time of all and the steps of the longest.", "run_times": ["rough r²SCAN relaxations of a search, in our DFT code, 20 runs (167 atoms): 41 to 463 s each on 8 vCPUs (AMD EPYC).", "rough r²SCAN bands, with their saddles and descents, in our DFT code, 87 runs (167 atoms): 142 to 2,046 s each on 8 vCPUs (AMD EPYC).", "r²SCAN saddle search and single point, in our DFT code, 5 runs (167 atoms): 264 to 634 s each on 8 vCPUs (AMD EPYC).", "single points in HSE06, DD-PBE0, HISS, with the search for lower states, in our DFT code, 8 runs (167 atoms): 39 to 99 s each on one H200.", "HSE06 saddle search and single point, in our DFT code, 4 runs (167 atoms): 28 to 43 s each on one H200.", "r²SCAN relaxation and single point, in our DFT code, 4 runs (167 atoms): 156 to 271 s each on 8 vCPUs (AMD EPYC, Intel Xeon).", "HSE06 relaxation and single point, in our DFT code, 4 runs (167 atoms): 21 to 30 s each on one H200.", "the whole cell's rough r²SCAN force constants, by finite differences, in our DFT code, 5 runs (167 atoms): 157 to 190 s each on one H200.", "the whole cell's rough r²SCAN force constants, by finite differences, in our DFT code (167 atoms): 207 s on one H100."]}